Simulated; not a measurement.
{"series": "Diffusion of Zn along grain boundaries of Mo (bcc)", "what_changes": "the boundary", "about": "These values are gathered from the members' own records, and the series may have further members that aren't given here. A pair of members is compared in the methods that have both. The methods disagree on it if two put it in opposite orders, each by more than any stated margin, and it's otherwise too close to tell if one is within that margin. Signs are counted likewise. A percentage is null where the mean size is within the margin. Agreement between methods doesn't show that they're right.", "quantities": [{"quantity": "activation energy in the easiest direction, in eV", "methods_and_checks": ["r²SCAN forms and saddles in the DFT code, from a learned potential's search, with the other methods as single points on those structures, scaled to their own lattices. They're at 0 K, with one defect in a small periodic cell. Each activation energy counts from the lowest state in its own cell, so a boundary that binds the mover can have a higher one than the crystal and still carry more. H, B, C, N and O were made to travel only as interstitials. This sort missed its lab check, of activation energies in metals. Differences between guests in one metal were off by 0.41 eV, or 148% of their measured size. Differences between metals' self-diffusion were off by 0.50 eV, or 54% of their measured size. Most guests' measurements are of the triple product, which includes segregation, and were compared with the route's top over the guest in the perfect crystal. The median of three of our higher-energy boundaries stood for a polycrystal. Each was taken in its easiest direction, though a real polycrystal needs the harder ones too."], "members": [{"member": "Σ3 (112)[1-10] symmetric tilt boundary", "r²SCAN": 3.89, "PBEsol": 3.79, "RPBE": 3.49}, {"member": "Σ3 (110) twist boundary", "r²SCAN": 3.44, "PBEsol": 3.39, "RPBE": 3.11}, {"member": "Σ5 (310)[001] symmetric tilt boundary", "note": "For Zn as an interstitial, or on a site beside an interstitial Mo atom, at the boundary: at its highest point in either direction the two sides have sheared by 0.4 Å, which one defect couldn't do to a wide boundary, so that barrier may depend on the cell's width.", "r²SCAN": 2.47, "PBEsol": 2.27, "RPBE": 2.27}, {"member": "Σ13 (431)[-111] symmetric tilt boundary", "r²SCAN": 2.19, "PBEsol": 2.18, "RPBE": 2.09}, {"member": "Σ11 (332)[1-10] symmetric tilt boundary", "r²SCAN": 2.96, "PBEsol": 2.83, "RPBE": 2.72}, {"member": "Σ13 (510)[001] symmetric tilt boundary", "r²SCAN": 2.54, "PBEsol": 2.46, "RPBE": 2.3}, {"member": "Σ7 (321)[-111] symmetric tilt boundary", "r²SCAN": 1.54, "PBEsol": 1.53, "RPBE": 1.44}, {"member": "Σ3 (111)[1-10] symmetric tilt boundary", "r²SCAN": 1.86, "PBEsol": 1.91, "RPBE": 1.72}, {"member": "Σ11 (113)[1-10] symmetric tilt boundary", "r²SCAN": 1.63, "PBEsol": 1.57, "RPBE": 1.5}, {"member": "Σ17 (530)[001] symmetric tilt boundary", "r²SCAN": 2.44, "PBEsol": 2.41, "RPBE": 2.23}, {"member": "Σ9 (114)[1-10] symmetric tilt boundary", "r²SCAN": 2.02, "PBEsol": 1.99, "RPBE": 1.86}, {"member": "Σ19 (116)[1-10] symmetric tilt boundary", "note": "For Zn in place of Mo, with one Mo vacancy, at the boundary: in this narrow cell it can travel through its periodic image, by a closed row of displaced atoms or by leaving a part of itself behind, which is no lone defect's route. Such forms, and the hops whose proposed paths do so, were set aside. ", "r²SCAN": 1.36, "PBEsol": 1.36, "RPBE": 1.24}, {"member": "Σ5 (210)[001] symmetric tilt boundary", "note": "For Zn in place of Mo, with one Mo vacancy, at the boundary: in this narrow cell it can travel through its periodic image, by a closed row of displaced atoms or by leaving a part of itself behind, which is no lone defect's route. Such forms, and the hops whose proposed paths do so, were set aside. For Zn as an interstitial, or on a site beside an interstitial Mo atom, at the boundary: in this narrow cell it can travel through its periodic image, by a closed row of displaced atoms or by leaving a part of itself behind, which is no lone defect's route. Such forms, and the hops whose proposed paths do so, were set aside. ", "r²SCAN": 2.1, "PBEsol": 2.12, "RPBE": 1.98}, {"member": "Σ5 (001) twist boundary", "r²SCAN": 2.42, "PBEsol": 2.51, "RPBE": 2.28}], "agreement": {"margin": 0.05, "all methods": {"on_each_member's_sign": {"agree": 14, "disagree": 0}, "on_each_pair's_order": {"agree": 84, "disagree": 0, "too_close_to_tell": 7}}, "PBEsol against r²SCAN": {"on_each_member's_sign": {"agree": 14, "disagree": 0}, "on_each_pair's_order": {"agree": 85, "disagree": 0, "too_close_to_tell": 6}, "mean_difference": -0.0386, "mean_absolute_difference_as_percent_of_the_mean_size": 2.6, "mean_absolute_difference_in_changes_between_members_as_percent_of_their_mean_size": 10.5}, "RPBE against r²SCAN": {"on_each_member's_sign": {"agree": 14, "disagree": 0}, "on_each_pair's_order": {"agree": 86, "disagree": 0, "too_close_to_tell": 5}, "mean_difference": -0.188, "mean_absolute_difference_as_percent_of_the_mean_size": 8.0, "mean_absolute_difference_in_changes_between_members_as_percent_of_their_mean_size": 12.1}}}, {"quantity": "segregation energy of the lowest state, in eV (negative where it's bound)", "methods_and_checks": ["r²SCAN forms and saddles in the DFT code, from a learned potential's search, with the other methods as single points on those structures, scaled to their own lattices. They're at 0 K, with one defect in a small periodic cell. Each activation energy counts from the lowest state in its own cell, so a boundary that binds the mover can have a higher one than the crystal and still carry more. H, B, C, N and O were made to travel only as interstitials. This sort missed its lab check, of activation energies in metals. Differences between guests in one metal were off by 0.41 eV, or 148% of their measured size. Differences between metals' self-diffusion were off by 0.50 eV, or 54% of their measured size. Most guests' measurements are of the triple product, which includes segregation, and were compared with the route's top over the guest in the perfect crystal. The median of three of our higher-energy boundaries stood for a polycrystal. Each was taken in its easiest direction, though a real polycrystal needs the harder ones too."], "members": [{"member": "Σ3 (112)[1-10] symmetric tilt boundary", "r²SCAN": -0.2, "PBEsol": -0.16, "RPBE": -0.16}, {"member": "Σ3 (110) twist boundary", "r²SCAN": -0.15, "PBEsol": -0.12, "RPBE": -0.11}, {"member": "Σ5 (310)[001] symmetric tilt boundary", "note": "For Zn as an interstitial, or on a site beside an interstitial Mo atom, at the boundary: at its highest point in either direction the two sides have sheared by 0.4 Å, which one defect couldn't do to a wide boundary, so that barrier may depend on the cell's width.", "r²SCAN": -0.36, "PBEsol": -0.3, "RPBE": -0.3}, {"member": "Σ13 (431)[-111] symmetric tilt boundary", "r²SCAN": -0.43, "PBEsol": -0.38, "RPBE": -0.33}, {"member": "Σ11 (332)[1-10] symmetric tilt boundary", "r²SCAN": -0.65, "PBEsol": -0.51, "RPBE": -0.48}, {"member": "Σ13 (510)[001] symmetric tilt boundary", "r²SCAN": -0.64, "PBEsol": -0.57, "RPBE": -0.52}, {"member": "Σ7 (321)[-111] symmetric tilt boundary", "r²SCAN": -0.69, "PBEsol": -0.63, "RPBE": -0.56}, {"member": "Σ3 (111)[1-10] symmetric tilt boundary", "r²SCAN": -0.61, "PBEsol": -0.51, "RPBE": -0.45}, {"member": "Σ11 (113)[1-10] symmetric tilt boundary", "r²SCAN": -0.72, "PBEsol": -0.58, "RPBE": -0.54}, {"member": "Σ17 (530)[001] symmetric tilt boundary", "r²SCAN": -0.55, "PBEsol": -0.43, "RPBE": -0.42}, {"member": "Σ9 (114)[1-10] symmetric tilt boundary", "r²SCAN": -0.73, "PBEsol": -0.66, "RPBE": -0.56}, {"member": "Σ19 (116)[1-10] symmetric tilt boundary", "note": "For Zn in place of Mo, with one Mo vacancy, at the boundary: in this narrow cell it can travel through its periodic image, by a closed row of displaced atoms or by leaving a part of itself behind, which is no lone defect's route. Such forms, and the hops whose proposed paths do so, were set aside. ", "r²SCAN": -1.02, "PBEsol": -0.96, "RPBE": -0.83}, {"member": "Σ5 (210)[001] symmetric tilt boundary", "note": "For Zn in place of Mo, with one Mo vacancy, at the boundary: in this narrow cell it can travel through its periodic image, by a closed row of displaced atoms or by leaving a part of itself behind, which is no lone defect's route. Such forms, and the hops whose proposed paths do so, were set aside. For Zn as an interstitial, or on a site beside an interstitial Mo atom, at the boundary: in this narrow cell it can travel through its periodic image, by a closed row of displaced atoms or by leaving a part of itself behind, which is no lone defect's route. Such forms, and the hops whose proposed paths do so, were set aside. ", "r²SCAN": -0.63, "PBEsol": -0.56, "RPBE": -0.52}, {"member": "Σ5 (001) twist boundary", "r²SCAN": -0.56, "PBEsol": -0.48, "RPBE": -0.45}], "agreement": {"margin": 0.05, "all methods": {"on_each_member's_sign": {"agree": 14, "disagree": 0}, "on_each_pair's_order": {"agree": 68, "disagree": 0, "too_close_to_tell": 23}}, "PBEsol against r²SCAN": {"on_each_member's_sign": {"agree": 14, "disagree": 0}, "on_each_pair's_order": {"agree": 73, "disagree": 0, "too_close_to_tell": 18}, "mean_difference": 0.0779, "mean_absolute_difference_as_percent_of_the_mean_size": 13.7, "mean_absolute_difference_in_changes_between_members_as_percent_of_their_mean_size": 15.5}, "RPBE against r²SCAN": {"on_each_member's_sign": {"agree": 14, "disagree": 0}, "on_each_pair's_order": {"agree": 69, "disagree": 0, "too_close_to_tell": 22}, "mean_difference": 0.122, "mean_absolute_difference_as_percent_of_the_mean_size": 21.5, "mean_absolute_difference_in_changes_between_members_as_percent_of_their_mean_size": 23.0}}}, {"quantity": "activation energy in the easiest direction less the perfect crystal's, in eV", "methods_and_checks": ["r²SCAN forms and saddles in the DFT code, from a learned potential's search, with the other methods as single points on those structures, scaled to their own lattices. They're at 0 K, with one defect in a small periodic cell. Each activation energy counts from the lowest state in its own cell, so a boundary that binds the mover can have a higher one than the crystal and still carry more. H, B, C, N and O were made to travel only as interstitials. This sort missed its lab check, of activation energies in metals. Differences between guests in one metal were off by 0.41 eV, or 148% of their measured size. Differences between metals' self-diffusion were off by 0.50 eV, or 54% of their measured size. Most guests' measurements are of the triple product, which includes segregation, and were compared with the route's top over the guest in the perfect crystal. The median of three of our higher-energy boundaries stood for a polycrystal. Each was taken in its easiest direction, though a real polycrystal needs the harder ones too."], "members": [{"member": "Σ3 (112)[1-10] symmetric tilt boundary", "r²SCAN": -0.47, "PBEsol": -0.39, "RPBE": -0.43}, {"member": "Σ3 (110) twist boundary", "r²SCAN": -0.91, "PBEsol": -0.79, "RPBE": -0.81}, {"member": "Σ5 (310)[001] symmetric tilt boundary", "note": "For Zn as an interstitial, or on a site beside an interstitial Mo atom, at the boundary: at its highest point in either direction the two sides have sheared by 0.4 Å, which one defect couldn't do to a wide boundary, so that barrier may depend on the cell's width.", "r²SCAN": -1.88, "PBEsol": -1.9, "RPBE": -1.64}, {"member": "Σ13 (431)[-111] symmetric tilt boundary", "r²SCAN": -2.17, "PBEsol": -2.0, "RPBE": -1.83}, {"member": "Σ11 (332)[1-10] symmetric tilt boundary", "r²SCAN": -1.39, "PBEsol": -1.35, "RPBE": -1.2}, {"member": "Σ13 (510)[001] symmetric tilt boundary", "r²SCAN": -1.81, "PBEsol": -1.72, "RPBE": -1.61}, {"member": "Σ7 (321)[-111] symmetric tilt boundary", "r²SCAN": -2.81, "PBEsol": -2.65, "RPBE": -2.47}, {"member": "Σ3 (111)[1-10] symmetric tilt boundary", "r²SCAN": -2.5, "PBEsol": -2.27, "RPBE": -2.2}, {"member": "Σ11 (113)[1-10] symmetric tilt boundary", "r²SCAN": -2.72, "PBEsol": -2.61, "RPBE": -2.42}, {"member": "Σ17 (530)[001] symmetric tilt boundary", "r²SCAN": -1.92, "PBEsol": -1.77, "RPBE": -1.68}, {"member": "Σ9 (114)[1-10] symmetric tilt boundary", "r²SCAN": -2.33, "PBEsol": -2.19, "RPBE": -2.06}, {"member": "Σ19 (116)[1-10] symmetric tilt boundary", "note": "For Zn in place of Mo, with one Mo vacancy, at the boundary: in this narrow cell it can travel through its periodic image, by a closed row of displaced atoms or by leaving a part of itself behind, which is no lone defect's route. Such forms, and the hops whose proposed paths do so, were set aside. ", "r²SCAN": -3.0, "PBEsol": -2.82, "RPBE": -2.67}, {"member": "Σ5 (210)[001] symmetric tilt boundary", "note": "For Zn in place of Mo, with one Mo vacancy, at the boundary: in this narrow cell it can travel through its periodic image, by a closed row of displaced atoms or by leaving a part of itself behind, which is no lone defect's route. Such forms, and the hops whose proposed paths do so, were set aside. For Zn as an interstitial, or on a site beside an interstitial Mo atom, at the boundary: in this narrow cell it can travel through its periodic image, by a closed row of displaced atoms or by leaving a part of itself behind, which is no lone defect's route. Such forms, and the hops whose proposed paths do so, were set aside. ", "r²SCAN": -2.26, "PBEsol": -2.06, "RPBE": -1.93}, {"member": "Σ5 (001) twist boundary", "r²SCAN": -1.94, "PBEsol": -1.67, "RPBE": -1.63}], "agreement": {"margin": 0.05, "all methods": {"on_each_member's_sign": {"agree": 14, "disagree": 0}, "on_each_pair's_order": {"agree": 84, "disagree": 1, "too_close_to_tell": 6}}, "PBEsol against r²SCAN": {"on_each_member's_sign": {"agree": 14, "disagree": 0}, "on_each_pair's_order": {"agree": 85, "disagree": 1, "too_close_to_tell": 5}, "mean_difference": 0.137, "mean_absolute_difference_as_percent_of_the_mean_size": 7.0, "mean_absolute_difference_in_changes_between_members_as_percent_of_their_mean_size": 10.8}, "RPBE against r²SCAN": {"on_each_member's_sign": {"agree": 14, "disagree": 0}, "on_each_pair's_order": {"agree": 85, "disagree": 0, "too_close_to_tell": 6}, "mean_difference": 0.252, "mean_absolute_difference_as_percent_of_the_mean_size": 12.6, "mean_absolute_difference_in_changes_between_members_as_percent_of_their_mean_size": 12.5}}}, {"quantity": "activation energy of that mover's dilute flux in the easiest direction less the perfect crystal's, in eV (with the segregation energy counted)", "methods_and_checks": ["r²SCAN forms and saddles in the DFT code, from a learned potential's search, with the other methods as single points on those structures, scaled to their own lattices. They're at 0 K, with one defect in a small periodic cell. Each activation energy counts from the lowest state in its own cell, so a boundary that binds the mover can have a higher one than the crystal and still carry more. H, B, C, N and O were made to travel only as interstitials. This sort missed its lab check, of activation energies in metals. Differences between guests in one metal were off by 0.41 eV, or 148% of their measured size. Differences between metals' self-diffusion were off by 0.50 eV, or 54% of their measured size. Most guests' measurements are of the triple product, which includes segregation, and were compared with the route's top over the guest in the perfect crystal. The median of three of our higher-energy boundaries stood for a polycrystal. Each was taken in its easiest direction, though a real polycrystal needs the harder ones too."], "members": [{"member": "Σ3 (112)[1-10] symmetric tilt boundary", "r²SCAN": -0.67, "PBEsol": -0.55, "RPBE": -0.59}, {"member": "Σ3 (110) twist boundary", "r²SCAN": -1.06, "PBEsol": -0.91, "RPBE": -0.92}, {"member": "Σ5 (310)[001] symmetric tilt boundary", "note": "For Zn as an interstitial, or on a site beside an interstitial Mo atom, at the boundary: at its highest point in either direction the two sides have sheared by 0.4 Å, which one defect couldn't do to a wide boundary, so that barrier may depend on the cell's width.", "r²SCAN": -2.24, "PBEsol": -2.21, "RPBE": -1.95}, {"member": "Σ13 (431)[-111] symmetric tilt boundary", "r²SCAN": -2.6, "PBEsol": -2.38, "RPBE": -2.16}, {"member": "Σ11 (332)[1-10] symmetric tilt boundary", "r²SCAN": -2.05, "PBEsol": -1.85, "RPBE": -1.68}, {"member": "Σ13 (510)[001] symmetric tilt boundary", "r²SCAN": -2.46, "PBEsol": -2.29, "RPBE": -2.14}, {"member": "Σ7 (321)[-111] symmetric tilt boundary", "r²SCAN": -3.5, "PBEsol": -3.28, "RPBE": -3.03}, {"member": "Σ3 (111)[1-10] symmetric tilt boundary", "r²SCAN": -3.1, "PBEsol": -2.78, "RPBE": -2.65}, {"member": "Σ11 (113)[1-10] symmetric tilt boundary", "r²SCAN": -3.44, "PBEsol": -3.18, "RPBE": -2.95}, {"member": "Σ17 (530)[001] symmetric tilt boundary", "r²SCAN": -2.46, "PBEsol": -2.19, "RPBE": -2.11}, {"member": "Σ9 (114)[1-10] symmetric tilt boundary", "r²SCAN": -3.06, "PBEsol": -2.85, "RPBE": -2.61}, {"member": "Σ19 (116)[1-10] symmetric tilt boundary", "note": "For Zn in place of Mo, with one Mo vacancy, at the boundary: in this narrow cell it can travel through its periodic image, by a closed row of displaced atoms or by leaving a part of itself behind, which is no lone defect's route. Such forms, and the hops whose proposed paths do so, were set aside. ", "r²SCAN": -4.02, "PBEsol": -3.78, "RPBE": -3.51}, {"member": "Σ5 (210)[001] symmetric tilt boundary", "note": "For Zn in place of Mo, with one Mo vacancy, at the boundary: in this narrow cell it can travel through its periodic image, by a closed row of displaced atoms or by leaving a part of itself behind, which is no lone defect's route. Such forms, and the hops whose proposed paths do so, were set aside. For Zn as an interstitial, or on a site beside an interstitial Mo atom, at the boundary: in this narrow cell it can travel through its periodic image, by a closed row of displaced atoms or by leaving a part of itself behind, which is no lone defect's route. Such forms, and the hops whose proposed paths do so, were set aside. ", "r²SCAN": -2.89, "PBEsol": -2.62, "RPBE": -2.45}, {"member": "Σ5 (001) twist boundary", "r²SCAN": -2.5, "PBEsol": -2.15, "RPBE": -2.08}], "agreement": {"margin": 0.05, "all methods": {"on_each_member's_sign": {"agree": 14, "disagree": 0}, "on_each_pair's_order": {"agree": 83, "disagree": 1, "too_close_to_tell": 7}}, "PBEsol against r²SCAN": {"on_each_member's_sign": {"agree": 14, "disagree": 0}, "on_each_pair's_order": {"agree": 85, "disagree": 1, "too_close_to_tell": 5}, "mean_difference": 0.216, "mean_absolute_difference_as_percent_of_the_mean_size": 8.4, "mean_absolute_difference_in_changes_between_members_as_percent_of_their_mean_size": 9.1}, "RPBE against r²SCAN": {"on_each_member's_sign": {"agree": 14, "disagree": 0}, "on_each_pair's_order": {"agree": 85, "disagree": 0, "too_close_to_tell": 6}, "mean_difference": 0.373, "mean_absolute_difference_as_percent_of_the_mean_size": 14.5, "mean_absolute_difference_in_changes_between_members_as_percent_of_their_mean_size": 13.6}}}]}